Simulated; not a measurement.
{"title": "Electromigration through the bulk of LuSi: activation energies and diffusion coefficients", "crystal": {"formula": "LuSi", "structure": "CrB type", "space group": "Cmcm (63)", "r²SCAN conventional cell's edges in Å, and its angles": [4.135, 10.232, 3.748, 90.0, 90.0, 90.0]}, "method": "Plane-wave PAW DFT in our DFT code, in a periodic cell of 96 sites, at the perfect crystal's lattice at 0 K, with no spin–orbit coupling or zero-point energy. The learned potential PET-MAD proposed the starting structures, and gives none of the values. Structures and vibrations are r²SCAN's, without spin, with 0.25 eV of Gaussian smearing and k-points about 0.24 Å⁻¹ apart. Energies are single points on an interpolated mesh that is three times as fine, extrapolated from 0.15 eV of smearing to none, each with a search for lower electronic and magnetic states at 0.41 Å⁻¹. PBEsol and RPBE take those structures, scaled to their own volumes of the crystal. The smooth cutoff's middle is 360 eV in r²SCAN and 360 eV in the others. Each energy is corrected to zero pressure, by r²SCAN's stress and bulk modulus. Saddles are from climbing-image elastic bands, and each carrier counts only the lowest routes that were found.", "lab_check": "This method missed its lab check. The main method differed from the measured values of 12 energies of vacancies' formation and migration by 12% on average; 5 elements' activation energies of self-diffusion by 3% on average; 5 elements' diffusion coefficients at high temperatures by a factor of 6.9 on average (all too low); 7 tracers' activation energies in compounds by 27% on average (5 too high); and 4 tracers' diffusion coefficients in compounds by a factor of 110 on average (all too low). Those are in Al, Co, Cu, Mo, MoSi2, Ni2Si, Ni3Al, NiAl, TiAl and W, and we found no firm value for Ru, Rh or Ir. Only the compounds' tracers were outside our limits. Compounds were taken as exactly stoichiometric, though a slight excess of one element can move their energies by more than these misses.", "our_tests": "In r²SCAN, in five or six crystals of high symmetry, cells of over twice the size moved 24 single defects' formation energies by 2% on average (0.13 eV at most), and 10 vacancies' barriers by 2% (0.08 eV). One of those cells' 9 searches for an interstitial missed its lowest form, by 0.2 eV. Denser k-points moved such energies by under 1% on average, and prefactors by up to threefold. A second search, on another potential, repeated 20 of 20 defects' barriers, and VASP's single points differed on 13 by under 1% on average (0.04 eV at most). A search can still miss a lower form or route. ", "about": "A current moves atoms by biasing their diffusion, and this gives that diffusion through the bulk, from the listed carriers alone. Their walks' count of parallel paths can be threefold off. A narrow line's surfaces and boundaries are usually faster. An activation energy is the slope of an Arrhenius plot at 300 °C, and includes the carrier's formation. An element's D is its drift speed under a unit force on its atoms, times kT. It counts only net transport. Cycles that swap like atoms add nothing to it, so a tracer can diffuse many times faster, with a lower activation energy. The faster element's drift first changes the composition, while a void needs whole formula units to leave, whose D is that with the composition kept. The divacancy has one vacancy of each element, and an antisite's vacancy is on the sites that the antisite has joined. Defects are dilute and in equilibrium, which a real film may be far from at 400 °C or less. All methods take their entropies from r²SCAN's classical harmonic vibrations, with any under 1.0 THz raised to that, and with an even thermal expansion to first order. Electrons' and spins' entropies are left out. A compound's formation energies are effective ones: the slope of the Arrhenius plot of a defect's number at 300 °C, at a fixed composition, which is about zero for the defect that holds an excess. An excess of either element is held in solution, though a real crystal may shed it as another phase. The temperatures stand for a working chip, an accelerated test and the hottest step in making its wiring, at zero pressure. The current's force isn't calculated here.", "carriers that rest as other defects, in r²SCAN": {"Si antisite with a vacancy": "2 × Lu vacancy and Si interstitial", "Lu interstitial": "Lu on Si's site and Si interstitial"}, "by composition": {"stoichiometric": {"along a": {"each carrier's activation energy at its limiting saddle, eV": {"Lu vacancy": {"r²SCAN": 4.4, "PBEsol": 4.51, "RPBE": 3.95}, "Si vacancy": {"r²SCAN": 6.29, "PBEsol": 6.47, "RPBE": 5.66}, "Lu antisite with a vacancy": {"r²SCAN": 8.67, "PBEsol": 8.92, "RPBE": 7.96}, "Si antisite with a vacancy": {"r²SCAN": 6.48, "PBEsol": 6.28, "RPBE": 5.67}, "divacancy": {"r²SCAN": 5.38, "PBEsol": 5.5, "RPBE": 4.75}, "Lu interstitial": {"r²SCAN": 7.65, "PBEsol": 7.32, "RPBE": 7.37}, "Si interstitial": {"r²SCAN": 4.88, "PBEsol": 4.6, "RPBE": 4.47}}, "Lu": {"set mainly, in r²SCAN at 300 °C, by the": "Lu vacancy", "activation energy, eV": {"r²SCAN": 4.4, "PBEsol": 4.51, "RPBE": 3.95, "spread": "0.56 eV, or 13% of their mean size"}, "r²SCAN prefactor, cm²/s": 0.3, "r²SCAN activation volume, in atoms' volumes": 1.25, "log10 of D, in cm²/s": {"100 °C": {"r²SCAN": -59.9, "PBEsol": -61.7, "RPBE": -54.0, "spread": 7.7}, "300 °C": {"r²SCAN": -39.2, "PBEsol": -40.4, "RPBE": -35.3, "spread": 5.1}, "400 °C": {"r²SCAN": -33.5, "PBEsol": -34.5, "RPBE": -30.2, "spread": 4.3}}}, "Si": {"set mainly, in r²SCAN at 300 °C, by the": "Si interstitial", "activation energy, eV": {"r²SCAN": 4.88, "PBEsol": 4.6, "RPBE": 4.47, "spread": "0.40 eV, or 9% of their mean size"}, "r²SCAN prefactor, cm²/s": 2.0, "r²SCAN activation volume, in atoms' volumes": 0.32, "log10 of D, in cm²/s": {"100 °C": {"r²SCAN": -65.6, "PBEsol": -62.0, "RPBE": -60.1, "spread": 5.5}, "300 °C": {"r²SCAN": -42.6, "PBEsol": -40.2, "RPBE": -39.0, "spread": 3.6}, "400 °C": {"r²SCAN": -36.2, "PBEsol": -34.2, "RPBE": -33.1, "spread": 3.1}}}, "whole formula units": {"set mainly, in r²SCAN at 300 °C, by the": "Si interstitial", "activation energy, eV": {"r²SCAN": 4.88, "PBEsol": 4.55, "RPBE": 4.47, "spread": "0.40 eV, or 9% of their mean size"}, "r²SCAN prefactor, cm²/s": 4.0, "r²SCAN activation volume, in atoms' volumes": 0.32, "log10 of D, in cm²/s": {"100 °C": {"r²SCAN": -65.3, "PBEsol": -61.8, "RPBE": -59.8, "spread": 5.5}, "300 °C": {"r²SCAN": -42.3, "PBEsol": -40.3, "RPBE": -38.7, "spread": 3.6}, "400 °C": {"r²SCAN": -35.9, "PBEsol": -34.4, "RPBE": -32.8, "spread": 3.1}}}}, "along b": {"each carrier's activation energy at its limiting saddle, eV": {"Lu vacancy": {"r²SCAN": 5.08, "PBEsol": 5.19, "RPBE": 4.57}, "Si vacancy": {"r²SCAN": 6.41, "PBEsol": 6.61, "RPBE": 5.78}, "Lu antisite with a vacancy": {"r²SCAN": 9.25, "PBEsol": 9.28, "RPBE": 8.47}, "Si antisite with a vacancy": {"r²SCAN": 6.79, "PBEsol": 6.57, "RPBE": 5.97}, "divacancy": {"r²SCAN": 5.48, "PBEsol": 5.78, "RPBE": 4.91}, "Lu interstitial": {"r²SCAN": 8.4, "PBEsol": 8.1, "RPBE": 8.01}, "Si interstitial": {"r²SCAN": 4.91, "PBEsol": 4.72, "RPBE": 4.48}}, "Lu": {"set mainly, in r²SCAN at 300 °C, by the": "Lu vacancy", "activation energy, eV": {"r²SCAN": 5.08, "PBEsol": 5.19, "RPBE": 4.57, "spread": "0.61 eV, or 12% of their mean size"}, "r²SCAN prefactor, cm²/s": 5.0, "r²SCAN activation volume, in atoms' volumes": 1.53, "log10 of D, in cm²/s": {"100 °C": {"r²SCAN": -68.0, "PBEsol": -69.6, "RPBE": -61.1, "spread": 8.5}, "300 °C": {"r²SCAN": -44.0, "PBEsol": -45.1, "RPBE": -39.6, "spread": 5.5}, "400 °C": {"r²SCAN": -37.4, "PBEsol": -38.3, "RPBE": -33.6, "spread": 4.7}}}, "Si": {"set mainly, in r²SCAN at 300 °C, by the": "Si interstitial", "activation energy, eV": {"r²SCAN": 4.9, "PBEsol": 4.71, "RPBE": 4.48, "spread": "0.42 eV, or 9% of their mean size"}, "r²SCAN prefactor, cm²/s": 5.0, "r²SCAN activation volume, in atoms' volumes": 0.42, "log10 of D, in cm²/s": {"100 °C": {"r²SCAN": -65.5, "PBEsol": -62.9, "RPBE": -59.7, "spread": 5.8}, "300 °C": {"r²SCAN": -42.4, "PBEsol": -40.7, "RPBE": -38.6, "spread": 3.8}, "400 °C": {"r²SCAN": -36.0, "PBEsol": -34.5, "RPBE": -32.8, "spread": 3.2}}}, "whole formula units": {"set mainly, in r²SCAN at 300 °C, by the": "Lu vacancy", "activation energy, eV": {"r²SCAN": 5.08, "PBEsol": 5.19, "RPBE": 4.56, "spread": "0.62 eV, or 13% of their mean size"}, "r²SCAN prefactor, cm²/s": 8.0, "r²SCAN activation volume, in atoms' volumes": 1.51, "log10 of D, in cm²/s": {"100 °C": {"r²SCAN": -67.7, "PBEsol": -69.3, "RPBE": -60.8, "spread": 8.5}, "300 °C": {"r²SCAN": -43.7, "PBEsol": -44.8, "RPBE": -39.3, "spread": 5.5}, "400 °C": {"r²SCAN": -37.1, "PBEsol": -38.0, "RPBE": -33.4, "spread": 4.6}}}}, "along c": {"each carrier's activation energy at its limiting saddle, eV": {"Lu vacancy": {"r²SCAN": 4.4, "PBEsol": 4.51, "RPBE": 3.95}, "Si vacancy": {"r²SCAN": 2.97, "PBEsol": 3.03, "RPBE": 2.62}, "Lu antisite with a vacancy": {"r²SCAN": 7.47, "PBEsol": 7.54, "RPBE": 6.89}, "Si antisite with a vacancy": {"r²SCAN": 6.48, "PBEsol": 6.28, "RPBE": 5.67}, "divacancy": {"r²SCAN": 4.86, "PBEsol": 5.01, "RPBE": 4.28}, "Lu interstitial": {"r²SCAN": 7.96, "PBEsol": 7.56, "RPBE": 7.7}, "Si interstitial": {"r²SCAN": 4.48, "PBEsol": 4.21, "RPBE": 4.09}}, "Lu": {"set mainly, in r²SCAN at 300 °C, by the": "Lu vacancy", "activation energy, eV": {"r²SCAN": 4.4, "PBEsol": 4.51, "RPBE": 3.95, "spread": "0.56 eV, or 13% of their mean size"}, "r²SCAN prefactor, cm²/s": 0.2, "r²SCAN activation volume, in atoms' volumes": 1.25, "log10 of D, in cm²/s": {"100 °C": {"r²SCAN": -60.0, "PBEsol": -61.8, "RPBE": -54.1, "spread": 7.7}, "300 °C": {"r²SCAN": -39.3, "PBEsol": -40.5, "RPBE": -35.4, "spread": 5.1}, "400 °C": {"r²SCAN": -33.6, "PBEsol": -34.6, "RPBE": -30.3, "spread": 4.3}}}, "Si": {"set mainly, in r²SCAN at 300 °C, by the": "Si vacancy", "activation energy, eV": {"r²SCAN": 2.97, "PBEsol": 3.03, "RPBE": 2.62, "spread": "0.41 eV, or 14% of their mean size"}, "r²SCAN prefactor, cm²/s": 0.08, "r²SCAN activation volume, in atoms' volumes": 0.92, "log10 of D, in cm²/s": {"100 °C": {"r²SCAN": -41.2, "PBEsol": -41.9, "RPBE": -36.5, "spread": 5.4}, "300 °C": {"r²SCAN": -27.2, "PBEsol": -27.6, "RPBE": -24.2, "spread": 3.4}, "400 °C": {"r²SCAN": -23.3, "PBEsol": -23.7, "RPBE": -20.7, "spread": 3.0}}}, "whole formula units": {"set mainly, in r²SCAN at 300 °C, by the": "Lu vacancy", "activation energy, eV": {"r²SCAN": 4.4, "PBEsol": 4.51, "RPBE": 3.95, "spread": "0.56 eV, or 13% of their mean size"}, "r²SCAN prefactor, cm²/s": 0.4, "r²SCAN activation volume, in atoms' volumes": 1.25, "log10 of D, in cm²/s": {"100 °C": {"r²SCAN": -59.7, "PBEsol": -61.5, "RPBE": -53.8, "spread": 7.7}, "300 °C": {"r²SCAN": -39.0, "PBEsol": -40.2, "RPBE": -35.1, "spread": 5.1}, "400 °C": {"r²SCAN": -33.3, "PBEsol": -34.3, "RPBE": -30.0, "spread": 4.3}}}}}, "0.2 at.% more Lu": {"along a": {"each carrier's activation energy at its limiting saddle, eV": {"Lu vacancy": {"r²SCAN": 6.11, "PBEsol": 6.29, "RPBE": 5.57}, "Si vacancy": {"r²SCAN": 4.58, "PBEsol": 4.7, "RPBE": 4.05}, "Lu antisite with a vacancy": {"r²SCAN": 3.54, "PBEsol": 3.61, "RPBE": 3.12}, "Si antisite with a vacancy": {"r²SCAN": 11.61, "PBEsol": 11.59, "RPBE": 10.5}, "divacancy": {"r²SCAN": 5.38, "PBEsol": 5.5, "RPBE": 4.75}, "Lu interstitial": {"r²SCAN": 5.94, "PBEsol": 5.54, "RPBE": 5.76}, "Si interstitial": {"r²SCAN": 6.59, "PBEsol": 6.37, "RPBE": 6.08}}, "Lu": {"set mainly, in r²SCAN at 300 °C, by the": "Lu antisite with a vacancy", "activation energy, eV": {"r²SCAN": 3.54, "PBEsol": 3.61, "RPBE": 3.12, "spread": "0.48 eV, or 14% of their mean size"}, "r²SCAN prefactor, cm²/s": 0.002, "r²SCAN activation volume, in atoms' volumes": 0.98, "log10 of D, in cm²/s": {"100 °C": {"r²SCAN": -50.6, "PBEsol": -51.5, "RPBE": -45.6, "spread": 5.9}, "300 °C": {"r²SCAN": -33.9, "PBEsol": -34.5, "RPBE": -30.7, "spread": 3.8}, "400 °C": {"r²SCAN": -29.3, "PBEsol": -29.8, "RPBE": -26.7, "spread": 3.1}}}, "Si": {"set mainly, in r²SCAN at 300 °C, by the": "Lu antisite with a vacancy", "activation energy, eV": {"r²SCAN": 3.54, "PBEsol": 3.61, "RPBE": 3.12, "spread": "0.48 eV, or 14% of their mean size"}, "r²SCAN prefactor, cm²/s": 0.006, "r²SCAN activation volume, in atoms' volumes": 0.98, "log10 of D, in cm²/s": {"100 °C": {"r²SCAN": -50.0, "PBEsol": -50.9, "RPBE": -45.0, "spread": 5.9}, "300 °C": {"r²SCAN": -33.3, "PBEsol": -33.9, "RPBE": -30.1, "spread": 3.8}, "400 °C": {"r²SCAN": -28.7, "PBEsol": -29.2, "RPBE": -26.1, "spread": 3.1}}}, "whole formula units": {"set mainly, in r²SCAN at 300 °C, by the": "Si vacancy", "activation energy, eV": {"r²SCAN": 4.59, "PBEsol": 4.71, "RPBE": 4.06, "spread": "0.65 eV, or 14% of their mean size"}, "r²SCAN prefactor, cm²/s": 0.05, "r²SCAN activation volume, in atoms' volumes": 1.43, "log10 of D, in cm²/s": {"100 °C": {"r²SCAN": -63.3, "PBEsol": -64.8, "RPBE": -56.3, "spread": 8.5}, "300 °C": {"r²SCAN": -41.7, "PBEsol": -42.7, "RPBE": -37.1, "spread": 5.6}, "400 °C": {"r²SCAN": -35.7, "PBEsol": -36.5, "RPBE": -31.8, "spread": 4.7}}}}, "along b": {"each carrier's activation energy at its limiting saddle, eV": {"Lu vacancy": {"r²SCAN": 6.79, "PBEsol": 6.96, "RPBE": 6.19}, "Si vacancy": {"r²SCAN": 4.7, "PBEsol": 4.84, "RPBE": 4.17}, "Lu antisite with a vacancy": {"r²SCAN": 4.12, "PBEsol": 3.97, "RPBE": 3.63}, "Si antisite with a vacancy": {"r²SCAN": 11.92, "PBEsol": 11.89, "RPBE": 10.81}, "divacancy": {"r²SCAN": 5.48, "PBEsol": 5.78, "RPBE": 4.91}, "Lu interstitial": {"r²SCAN": 6.69, "PBEsol": 6.33, "RPBE": 6.4}, "Si interstitial": {"r²SCAN": 6.62, "PBEsol": 6.49, "RPBE": 6.09}}, "Lu": {"set mainly, in r²SCAN at 300 °C, by the": "Lu antisite with a vacancy", "activation energy, eV": {"r²SCAN": 4.15, "PBEsol": 3.97, "RPBE": 3.65, "spread": "0.50 eV, or 13% of their mean size"}, "r²SCAN prefactor, cm²/s": 0.01, "r²SCAN activation volume, in atoms' volumes": 0.81, "log10 of D, in cm²/s": {"100 °C": {"r²SCAN": -57.9, "PBEsol": -55.8, "RPBE": -51.8, "spread": 6.1}, "300 °C": {"r²SCAN": -38.4, "PBEsol": -37.1, "RPBE": -34.5, "spread": 3.9}, "400 °C": {"r²SCAN": -33.0, "PBEsol": -31.9, "RPBE": -29.8, "spread": 3.2}}}, "Si": {"set mainly, in r²SCAN at 300 °C, by the": "Lu antisite with a vacancy", "activation energy, eV": {"r²SCAN": 4.15, "PBEsol": 3.97, "RPBE": 3.65, "spread": "0.50 eV, or 13% of their mean size"}, "r²SCAN prefactor, cm²/s": 0.05, "r²SCAN activation volume, in atoms' volumes": 0.81, "log10 of D, in cm²/s": {"100 °C": {"r²SCAN": -57.3, "PBEsol": -55.2, "RPBE": -51.2, "spread": 6.1}, "300 °C": {"r²SCAN": -37.8, "PBEsol": -36.5, "RPBE": -33.9, "spread": 3.9}, "400 °C": {"r²SCAN": -32.4, "PBEsol": -31.3, "RPBE": -29.2, "spread": 3.2}}}, "whole formula units": {"set mainly, in r²SCAN at 300 °C, by the": "Si vacancy", "activation energy, eV": {"r²SCAN": 4.7, "PBEsol": 4.84, "RPBE": 4.17, "spread": "0.67 eV, or 15% of their mean size"}, "r²SCAN prefactor, cm²/s": 0.3, "r²SCAN activation volume, in atoms' volumes": 1.45, "log10 of D, in cm²/s": {"100 °C": {"r²SCAN": -64.1, "PBEsol": -65.9, "RPBE": -57.1, "spread": 8.8}, "300 °C": {"r²SCAN": -41.9, "PBEsol": -43.1, "RPBE": -37.4, "spread": 5.7}, "400 °C": {"r²SCAN": -35.7, "PBEsol": -36.8, "RPBE": -31.9, "spread": 4.9}}}}, "along c": {"each carrier's activation energy at its limiting saddle, eV": {"Lu vacancy": {"r²SCAN": 6.11, "PBEsol": 6.29, "RPBE": 5.57}, "Si vacancy": {"r²SCAN": 1.26, "PBEsol": 1.26, "RPBE": 1.01}, "Lu antisite with a vacancy": {"r²SCAN": 2.34, "PBEsol": 2.23, "RPBE": 2.05}, "Si antisite with a vacancy": {"r²SCAN": 11.61, "PBEsol": 11.59, "RPBE": 10.5}, "divacancy": {"r²SCAN": 4.86, "PBEsol": 5.01, "RPBE": 4.28}, "Lu interstitial": {"r²SCAN": 6.25, "PBEsol": 5.79, "RPBE": 6.08}, "Si interstitial": {"r²SCAN": 6.19, "PBEsol": 5.98, "RPBE": 5.7}}, "Lu": {"set mainly, in r²SCAN at 300 °C, by the": "Lu antisite with a vacancy", "activation energy, eV": {"r²SCAN": 2.32, "PBEsol": 2.2, "RPBE": 2.03, "spread": "0.28 eV, or 13% of their mean size"}, "r²SCAN prefactor, cm²/s": 7e-05, "r²SCAN activation volume, in atoms' volumes": 0.33, "log10 of D, in cm²/s": {"100 °C": {"r²SCAN": -35.5, "PBEsol": -34.0, "RPBE": -32.5, "spread": 3.0}, "300 °C": {"r²SCAN": -24.5, "PBEsol": -23.5, "RPBE": -22.8, "spread": 1.7}, "400 °C": {"r²SCAN": -21.5, "PBEsol": -20.7, "RPBE": -20.1, "spread": 1.4}}}, "Si": {"set mainly, in r²SCAN at 300 °C, by the": "Si vacancy", "activation energy, eV": {"r²SCAN": 1.26, "PBEsol": 1.26, "RPBE": 1.01, "spread": "0.25 eV, or 21% of their mean size"}, "r²SCAN prefactor, cm²/s": 0.002, "r²SCAN activation volume, in atoms' volumes": 0.46, "log10 of D, in cm²/s": {"100 °C": {"r²SCAN": -19.7, "PBEsol": -19.7, "RPBE": -16.5, "spread": 3.2}, "300 °C": {"r²SCAN": -13.8, "PBEsol": -13.8, "RPBE": -11.7, "spread": 2.1}, "400 °C": {"r²SCAN": -12.1, "PBEsol": -12.1, "RPBE": -10.4, "spread": 1.7}}}, "whole formula units": {"set mainly, in r²SCAN at 300 °C, by the": "Lu antisite with a vacancy", "activation energy, eV": {"r²SCAN": 2.32, "PBEsol": 2.2, "RPBE": 2.03, "spread": "0.28 eV, or 13% of their mean size"}, "r²SCAN prefactor, cm²/s": 0.0001, "r²SCAN activation volume, in atoms' volumes": 0.33, "log10 of D, in cm²/s": {"100 °C": {"r²SCAN": -35.2, "PBEsol": -33.7, "RPBE": -32.2, "spread": 3.0}, "300 °C": {"r²SCAN": -24.2, "PBEsol": -23.2, "RPBE": -22.5, "spread": 1.7}, "400 °C": {"r²SCAN": -21.2, "PBEsol": -20.4, "RPBE": -19.8, "spread": 1.4}}}}}, "0.2 at.% more Si": {"along a": {"each carrier's activation energy at its limiting saddle, eV": {"Lu vacancy": {"r²SCAN": 2.95, "PBEsol": 3.24, "RPBE": 2.72}, "Si vacancy": {"r²SCAN": 7.74, "PBEsol": 7.74, "RPBE": 6.89}, "Lu antisite with a vacancy": {"r²SCAN": 13.02, "PBEsol": 12.75, "RPBE": 11.65}, "Si antisite with a vacancy": {"r²SCAN": 2.13, "PBEsol": 2.46, "RPBE": 1.97}, "divacancy": {"r²SCAN": 5.38, "PBEsol": 5.5, "RPBE": 4.75}, "Lu interstitial": {"r²SCAN": 9.1, "PBEsol": 8.59, "RPBE": 8.61}, "Si interstitial": {"r²SCAN": 3.43, "PBEsol": 3.33, "RPBE": 3.24}}, "Lu": {"set mainly, in r²SCAN at 300 °C, by the": "Si antisite with a vacancy", "activation energy, eV": {"r²SCAN": 2.13, "PBEsol": 2.46, "RPBE": 1.97, "spread": "0.48 eV, or 22% of their mean size"}, "r²SCAN prefactor, cm²/s": 3e-06, "r²SCAN activation volume, in atoms' volumes": 1.18, "log10 of D, in cm²/s": {"100 °C": {"r²SCAN": -34.3, "PBEsol": -38.8, "RPBE": -32.3, "spread": 6.5}, "300 °C": {"r²SCAN": -24.3, "PBEsol": -27.2, "RPBE": -23.0, "spread": 4.2}, "400 °C": {"r²SCAN": -21.5, "PBEsol": -24.0, "RPBE": -20.4, "spread": 3.6}}}, "Si": {"set mainly, in r²SCAN at 300 °C, by the": "Si antisite with a vacancy", "activation energy, eV": {"r²SCAN": 2.13, "PBEsol": 2.46, "RPBE": 1.97, "spread": "0.48 eV, or 22% of their mean size"}, "r²SCAN prefactor, cm²/s": 6e-07, "r²SCAN activation volume, in atoms' volumes": 1.18, "log10 of D, in cm²/s": {"100 °C": {"r²SCAN": -34.9, "PBEsol": -39.4, "RPBE": -32.9, "spread": 6.5}, "300 °C": {"r²SCAN": -24.9, "PBEsol": -27.8, "RPBE": -23.6, "spread": 4.2}, "400 °C": {"r²SCAN": -22.1, "PBEsol": -24.6, "RPBE": -21.0, "spread": 3.6}}}, "whole formula units": {"set mainly, in r²SCAN at 300 °C, by the": "Lu vacancy", "activation energy, eV": {"r²SCAN": 2.95, "PBEsol": 3.31, "RPBE": 2.72, "spread": "0.59 eV, or 20% of their mean size"}, "r²SCAN prefactor, cm²/s": 0.0003, "r²SCAN activation volume, in atoms' volumes": 1.21, "log10 of D, in cm²/s": {"100 °C": {"r²SCAN": -43.3, "PBEsol": -46.8, "RPBE": -40.3, "spread": 6.5}, "300 °C": {"r²SCAN": -29.5, "PBEsol": -31.2, "RPBE": -27.5, "spread": 3.7}, "400 °C": {"r²SCAN": -25.6, "PBEsol": -26.9, "RPBE": -23.9, "spread": 3.0}}}}, "along b": {"each carrier's activation energy at its limiting saddle, eV": {"Lu vacancy": {"r²SCAN": 3.63, "PBEsol": 3.91, "RPBE": 3.34}, "Si vacancy": {"r²SCAN": 7.86, "PBEsol": 7.89, "RPBE": 7.02}, "Lu antisite with a vacancy": {"r²SCAN": 13.6, "PBEsol": 13.1, "RPBE": 12.16}, "Si antisite with a vacancy": {"r²SCAN": 2.44, "PBEsol": 2.75, "RPBE": 2.28}, "divacancy": {"r²SCAN": 5.48, "PBEsol": 5.78, "RPBE": 4.91}, "Lu interstitial": {"r²SCAN": 9.85, "PBEsol": 9.38, "RPBE": 9.24}, "Si interstitial": {"r²SCAN": 3.46, "PBEsol": 3.45, "RPBE": 3.25}}, "Lu": {"set mainly, in r²SCAN at 300 °C, by the": "Si antisite with a vacancy", "activation energy, eV": {"r²SCAN": 2.44, "PBEsol": 2.75, "RPBE": 2.28, "spread": "0.47 eV, or 19% of their mean size"}, "r²SCAN prefactor, cm²/s": 8e-06, "r²SCAN activation volume, in atoms' volumes": 1.26, "log10 of D, in cm²/s": {"100 °C": {"r²SCAN": -38.0, "PBEsol": -42.2, "RPBE": -35.9, "spread": 6.3}, "300 °C": {"r²SCAN": -26.5, "PBEsol": -29.3, "RPBE": -25.1, "spread": 4.2}, "400 °C": {"r²SCAN": -23.3, "PBEsol": -25.7, "RPBE": -22.2, "spread": 3.5}}}, "Si": {"set mainly, in r²SCAN at 300 °C, by the": "Si antisite with a vacancy", "activation energy, eV": {"r²SCAN": 2.44, "PBEsol": 2.76, "RPBE": 2.28, "spread": "0.48 eV, or 19% of their mean size"}, "r²SCAN prefactor, cm²/s": 2e-06, "r²SCAN activation volume, in atoms' volumes": 1.26, "log10 of D, in cm²/s": {"100 °C": {"r²SCAN": -38.6, "PBEsol": -42.8, "RPBE": -36.5, "spread": 6.3}, "300 °C": {"r²SCAN": -27.1, "PBEsol": -29.9, "RPBE": -25.7, "spread": 4.2}, "400 °C": {"r²SCAN": -23.9, "PBEsol": -26.2, "RPBE": -22.8, "spread": 3.4}}}, "whole formula units": {"set mainly, in r²SCAN at 300 °C, by the": "Si interstitial", "activation energy, eV": {"r²SCAN": 3.45, "PBEsol": 3.44, "RPBE": 3.25, "spread": "0.20 eV, or 6% of their mean size"}, "r²SCAN prefactor, cm²/s": 0.02, "r²SCAN activation volume, in atoms' volumes": 0.4, "log10 of D, in cm²/s": {"100 °C": {"r²SCAN": -48.2, "PBEsol": -48.0, "RPBE": -45.5, "spread": 2.7}, "300 °C": {"r²SCAN": -32.0, "PBEsol": -31.8, "RPBE": -30.2, "spread": 1.8}, "400 °C": {"r²SCAN": -27.5, "PBEsol": -27.3, "RPBE": -25.9, "spread": 1.6}}}}, "along c": {"each carrier's activation energy at its limiting saddle, eV": {"Lu vacancy": {"r²SCAN": 2.95, "PBEsol": 3.24, "RPBE": 2.72}, "Si vacancy": {"r²SCAN": 4.42, "PBEsol": 4.3, "RPBE": 3.85}, "Lu antisite with a vacancy": {"r²SCAN": 11.82, "PBEsol": 11.37, "RPBE": 10.58}, "Si antisite with a vacancy": {"r²SCAN": 2.13, "PBEsol": 2.46, "RPBE": 1.97}, "divacancy": {"r²SCAN": 4.86, "PBEsol": 5.01, "RPBE": 4.28}, "Lu interstitial": {"r²SCAN": 9.41, "PBEsol": 8.84, "RPBE": 8.93}, "Si interstitial": {"r²SCAN": 3.03, "PBEsol": 2.93, "RPBE": 2.86}}, "Lu": {"set mainly, in r²SCAN at 300 °C, by the": "Si antisite with a vacancy", "activation energy, eV": {"r²SCAN": 2.13, "PBEsol": 2.46, "RPBE": 1.97, "spread": "0.48 eV, or 22% of their mean size"}, "r²SCAN prefactor, cm²/s": 2e-06, "r²SCAN activation volume, in atoms' volumes": 1.18, "log10 of D, in cm²/s": {"100 °C": {"r²SCAN": -34.4, "PBEsol": -38.8, "RPBE": -32.3, "spread": 6.5}, "300 °C": {"r²SCAN": -24.4, "PBEsol": -27.3, "RPBE": -23.0, "spread": 4.3}, "400 °C": {"r²SCAN": -21.6, "PBEsol": -24.1, "RPBE": -20.5, "spread": 3.6}}}, "Si": {"set mainly, in r²SCAN at 300 °C, by the": "Si antisite with a vacancy", "activation energy, eV": {"r²SCAN": 2.13, "PBEsol": 2.62, "RPBE": 1.97, "spread": "0.65 eV, or 29% of their mean size"}, "r²SCAN prefactor, cm²/s": 5e-07, "r²SCAN activation volume, in atoms' volumes": 1.18, "log10 of D, in cm²/s": {"100 °C": {"r²SCAN": -35.0, "PBEsol": -39.4, "RPBE": -32.9, "spread": 6.5}, "300 °C": {"r²SCAN": -25.0, "PBEsol": -27.7, "RPBE": -23.6, "spread": 4.1}, "400 °C": {"r²SCAN": -22.2, "PBEsol": -24.1, "RPBE": -21.1, "spread": 3.0}}}, "whole formula units": {"set mainly, in r²SCAN at 300 °C, by the": "Si interstitial", "activation energy, eV": {"r²SCAN": 3.01, "PBEsol": 2.9, "RPBE": 2.79, "spread": "0.22 eV, or 8% of their mean size"}, "r²SCAN prefactor, cm²/s": 0.003, "r²SCAN activation volume, in atoms' volumes": 0.5, "log10 of D, in cm²/s": {"100 °C": {"r²SCAN": -43.1, "PBEsol": -42.0, "RPBE": -40.3, "spread": 2.8}, "300 °C": {"r²SCAN": -29.0, "PBEsol": -28.2, "RPBE": -27.3, "spread": 1.7}, "400 °C": {"r²SCAN": -25.0, "PBEsol": -24.5, "RPBE": -23.6, "spread": 1.4}}}}}}, "for reference, copper, calculated alike": {"set mainly, in r²SCAN at 300 °C, by the": "Cu vacancy", "activation energy, eV": {"r²SCAN": 1.96, "PBEsol": 2.07, "RPBE": 1.68, "spread": "0.39 eV, or 20% of their mean size"}, "r²SCAN prefactor, cm²/s": 0.05, "r²SCAN activation volume, in atoms' volumes": 0.83, "log10 of D, in cm²/s": {"100 °C": {"r²SCAN": -27.8, "PBEsol": -29.3, "RPBE": -24.1, "spread": 5.2}, "300 °C": {"r²SCAN": -18.6, "PBEsol": -19.5, "RPBE": -16.1, "spread": 3.4}, "400 °C": {"r²SCAN": -16.0, "PBEsol": -16.8, "RPBE": -13.9, "spread": 2.9}}}, "doubts": ["Some of these results are doubtful; see the notes after them."], "notes_on_the_results": {"doubts": ["For the Si vacancy: The potential's search left paths untried or unsettled that might be lower along a and along b.", "For the Si antisite with a vacancy: The potential's search left paths untried or unsettled that might be lower."]}}